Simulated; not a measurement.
{"formula": "Ca2LaBiO6", "space_group": "P2_1/c", "property": "band gap", "method": {"name": "HSE06, without phonons or spin–orbit coupling, but for the values that name the coupling", "program": "dft", "known_error": "In our tests on 150 semiconductors to which it gave 1 to 4 eV, HSE06 missed the measured gap by 0.3 eV on average, and was up to about 1 eV too narrow in ionic ones."}, "notes": ["The change that spin–orbit coupling makes to the gap is from HSE06 made self-consistent with it.", "Coordinates of k are in the reciprocal axes of the conventional cell."], "structure": {"cell": {"a": 5.772, "b": 6.085, "c": 10.249, "beta": 124.9}, "sites": [["Ca", "4e", 0.2434, 0.0477, 0.7332], ["La", "2a", 0, 0, 0], ["Bi", "2d", 0.5, 0, 0.5], ["O", "4e", 0.1407, 0.0856, 0.2713], ["O", "4e", 0.2406, 0.6715, 0.0457], ["O", "4e", 0.4194, 0.2157, 0.09]], "relaxed_in": "r²SCAN", "starting_structure": "a guess, made by putting other elements into a known structure and scaling its cell"}, "values": {"band_gap_eV": 3.58, "gap_type": "indirect", "valence_top_at": "zone-boundary point k = (0.5, 0, −1)", "conduction_bottom_at": "Γ", "least_direct_gap_eV": 3.94, "least_direct_gap_at": "Γ", "band_gap_with_spin_orbit_eV": 3.6, "least_direct_gap_with_spin_orbit_eV": 3.97}, "ground_state": {"method": "r²SCAN", "program": "dft", "energy_above_hull_meV_per_atom": 53, "band_gap_eV": 2.54, "band_gap_with_spin_orbit_eV": 2.57, "magnetic_order": "none"}, "notes_on_the_results": {"notes": ["The remaining notes are on the crystal's structure and ground state.", "The crystal lies 53 meV per atom above another structure of this formula, one from our own calculations in space group P2_1."]}, "run_times": {"this_property": ["HSE06 single point with band energies, 2 runs (20 atoms): 15 s (18 k-points, bands at 1 k-point) and 24 s (36 k-points, bands at 9 k-points) on 16 vCPUs (AMD EPYC).", "HSE06+SOC single point with band energies (20 atoms, 18 k-points, bands at 1 k-point): 61 s on 32 vCPUs (AMD EPYC).", "Together these used 43 vCPU-minutes."]}}